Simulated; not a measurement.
{"material": "amorphous Si₅₇Sc₂₉Y₈Al₆ oxide", "family": "silicate, aluminate and oxynitride glasses", "design": {"Al": 6, "Mg": 0, "Sr": 0, "La": 0, "Y": 8, "Sc": 29, "Ta": 0, "Ti": 0, "nitrogen": 0}, "nominal_atomic_percent": {"Si": 20.47, "Sc": 10.41, "Y": 2.87, "Al": 2.15, "O": 64.09}, "method": "One small cell of this glass, which a learned potential quenched from the melt. r²SCAN in the DFT code relaxed the atoms without spin, in a cell whose volume the potential had set, and HSE06 was run on the result. A gap lies between a cell's highest filled and lowest empty levels at Γ, so tail and defect states count. The formation energy is from the elements' crystals and O₂ and N₂ molecules, with no correction. The quench is many orders of magnitude faster than any real melt's, and the glass has no hydrogen or pores, so a deposited film may be denser or lighter. This composition may crystallise or unmix when it is really melted.", "check_against_measurements": "None of these values has been checked against measurements.", "atoms_in_the_cell": {"Al": 2, "O": 50, "Sc": 8, "Si": 16, "Y": 2}, "shows_crystalline_order": false, "formation_energy_ev_per_atom": -3.17, "r2scan_gap_ev": 3.905, "hse06_gap_ev": 5.245, "relaxation": {"converged": true, "steps": 8, "energy_change_ev": -0.147, "largest_force_left_ev_per_angstrom": 0.042}, "structure_from_the_learned_potential": {"cubic_cell_side_angstrom": 10.192, "positions_angstrom": {"Al": [[6.208, 0.998, 1.282], [4.84, 5.426, 0.865]], "O": [[10.175, 0.083, 1.337], [10.168, 2.072, 9.836], [4.77, 10.164, 0.613], [0.992, 6.507, 0.228], [8.858, 6.708, 1.437], [3.68, 5.287, 7.466], [9.269, 7.912, 9.22], [3.412, 7.055, 5.382], [5.544, 2.048, 2.545], [7.261, 7.334, 3.341], [8.467, 9.401, 7.107], [5.145, 1.408, 5.618], [6.678, 8.403, 8.777], [5.261, 4.532, 9.575], [5.072, 8.653, 3.167], [9.329, 7.686, 5.332], [8.351, 0.124, 9.564], [6.396, 7.805, 6.06], [0.065, 2.933, 3.529], [8.017, 3.362, 8.267], [2.135, 8.784, 0.609], [2.526, 2.871, 8.981], [4.316, 7.758, 7.821], [5.517, 3.497, 7.063], [2.046, 9.926, 2.91], [7.589, 9.58, 4.504], [2.568, 2.029, 6.21], [2.195, 6.91, 2.622], [1.701, 7.024, 7.381], [7.399, 2.818, 5.068], [2.24, 1.217, 0.61], [4.031, 0.466, 7.8], [5.095, 3.798, 4.48], [1.531, 4.815, 5.33], [3.104, 9.939, 5.301], [7.468, 4.402, 1.658], [8.045, 1.811, 1.28], [5.915, 2.0, 10.001], [2.978, 2.659, 3.415], [1.408, 3.813, 1.068], [8.707, 5.537, 6.722], [8.199, 5.258, 3.71], [6.207, 6.458, 1.32], [6.939, 9.595, 1.867], [0.409, 4.312, 7.71], [6.227, 5.978, 7.738], [4.202, 4.416, 2.105], [10.046, 0.107, 5.193], [8.925, 5.357, 9.437], [3.759, 6.808, 0.523]], "Sc": [[7.241, 3.44, 10.07], [3.218, 8.431, 3.965], [0.41, 6.19, 6.179], [2.164, 3.775, 7.074], [8.316, 3.225, 3.325], [5.328, 8.369, 0.94], [7.65, 6.48, 5.246], [4.086, 1.35, 9.497]], "Si": [[8.883, 9.279, 5.518], [2.225, 7.198, 1.019], [1.483, 2.634, 0.029], [1.608, 10.088, 1.384], [9.196, 1.011, 0.426], [7.608, 5.998, 2.249], [9.037, 4.548, 7.994], [5.902, 7.586, 7.553], [4.492, 3.137, 3.097], [6.713, 8.877, 3.334], [8.234, 9.014, 8.637], [9.583, 6.638, 0.002], [3.23, 6.885, 6.954], [5.186, 4.777, 7.963], [3.752, 0.858, 6.28], [5.887, 2.851, 5.571]], "Y": [[1.387, 1.294, 4.391], [1.723, 4.48, 3.091]]}}, "structure_relaxed_by_dft": {"cubic_cell_side_angstrom": 10.192, "positions_angstrom": {"Al": [[6.193, 0.985, 1.311], [4.869, 5.407, 0.849]], "O": [[0.01, 0.036, 1.294], [10.175, 2.098, 9.893], [4.756, 10.169, 0.638], [0.963, 6.539, 0.214], [8.849, 6.698, 1.44], [3.693, 5.298, 7.458], [9.24, 7.911, 9.213], [3.384, 7.065, 5.385], [5.548, 2.008, 2.598], [7.235, 7.313, 3.37], [8.538, 9.429, 7.08], [5.158, 1.398, 5.628], [6.696, 8.448, 8.672], [5.335, 4.573, 9.532], [5.038, 8.64, 3.225], [9.289, 7.645, 5.334], [8.366, 0.147, 9.54], [6.406, 7.862, 5.982], [0.054, 2.952, 3.506], [8.061, 3.314, 8.28], [2.206, 8.777, 0.647], [2.54, 2.836, 8.981], [4.325, 7.793, 7.774], [5.542, 3.514, 7.047], [2.053, 9.95, 2.932], [7.597, 9.613, 4.477], [2.594, 2.065, 6.198], [2.169, 6.899, 2.621], [1.704, 7.033, 7.418], [7.418, 2.798, 5.073], [2.246, 1.233, 0.649], [4.028, 0.487, 7.812], [5.094, 3.785, 4.488], [1.535, 4.836, 5.36], [3.1, 9.949, 5.332], [7.417, 4.402, 1.632], [8.058, 1.774, 1.301], [5.889, 2.014, 10.045], [2.968, 2.672, 3.408], [1.455, 3.854, 1.044], [8.702, 5.48, 6.724], [8.205, 5.242, 3.679], [6.178, 6.503, 1.332], [6.872, 9.548, 1.89], [0.438, 4.345, 7.746], [6.229, 6.023, 7.621], [4.252, 4.38, 2.079], [10.072, 0.03, 5.11], [8.921, 5.343, 9.44], [3.727, 6.756, 0.527]], "Sc": [[7.253, 3.411, 10.07], [3.179, 8.448, 4.022], [0.409, 6.178, 6.231], [2.182, 3.793, 7.06], [8.3, 3.213, 3.316], [5.175, 8.377, 1.071], [7.638, 6.42, 5.268], [4.064, 1.352, 9.505]], "Si": [[8.884, 9.256, 5.482], [2.203, 7.182, 1.025], [1.501, 2.649, 0.038], [1.634, 10.088, 1.402], [9.216, 0.996, 0.432], [7.585, 5.994, 2.242], [9.048, 4.522, 8.006], [5.911, 7.644, 7.47], [4.497, 3.123, 3.101], [6.697, 8.854, 3.372], [8.246, 9.034, 8.599], [9.551, 6.643, 10.186], [3.222, 6.897, 6.964], [5.216, 4.814, 7.926], [3.757, 0.877, 6.289], [5.903, 2.836, 5.564]], "Y": [[1.378, 1.316, 4.401], [1.702, 4.47, 3.091]]}}, "run_times": ["a learned potential's quench at 7 K/ps in LAMMPS, 4 melts to a run, 4 runs (401 atoms): 2,955 to 3,486 s each on 4 vCPUs (AMD EPYC, Intel Xeon).", "a learned potential's quench of 6 small cells in LAMMPS (78 atoms): 188 s on 4 vCPUs (AMD EPYC).", "r²SCAN relaxation, 6 runs (78 to 81 atoms): 31 to 139 s each on 16 vCPUs (AMD EPYC, Intel Xeon).", "r²SCAN single point, 6 runs (78 to 81 atoms): 6 to 13 s each on 16 vCPUs (AMD EPYC, Intel Xeon).", "HSE06 single point, 6 runs (78 to 81 atoms): 13 to 26 s each on 16 vCPUs (AMD EPYC, Intel Xeon)."]}